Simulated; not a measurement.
{"material": "P-4m2 InGaSb₂(100) [zincblende (110)] on Pmn2₁ AgCd₂GaS₄(100)", "family": "junctions of semiconductors and insulators", "design": {"substrate": "AgCd2GaS4", "film": "InGaSb2", "fit": 1}, "method": "One abrupt interface between two stoichiometric slabs in vacuum, at 0 K, with the film strained to the substrate. Indices are on the axes of each space group's standard setting. Each crystal was relaxed beforehand in r²SCAN+rVV10 in VASP. The learned potential PET-MAD ranked its faces and endings, and with D3 chose the arrangement, and but for magnetic metals and some other magnets set the film's thinning and inner displacements and each slab's far face, which DFT holds as they are. r²SCAN+rVV10 in our DFT code (PAW, 480 eV, dipole correction) relaxed up to 6 Å on each side of the interface, and the same atoms of each slab alone, for up to three pairs of endings. The values are those of the pair with the highest work of separation less the cost of its two cuts, which is the potential's less what the bare slabs gain in DFT. Band edges are those of the unstrained bulk crystals in HSE06, plus any spin–orbit shift from r²SCAN in VASP, lined up by the atoms' potentials in each slab's middle, and followed to the interface along any field there.", "check_against_measurements": {"summary": "The valence offsets were compared with published measurements on 103 pairs, whatever face was measured, and the conduction offsets on 40, many of them derived from measured gaps. They were 0.91 and 0.93 eV off (root mean square). Half of the valence offsets were within 0.38 eV, but 19 missed by over 1 eV, and the worst by 3.9 eV. Sorted afterwards, those with a face that is said to be made neutral by a partly filled plane, or with a warning of a field, did no better than predicting no change, and those with a gap of over 6 eV were about 1.2 eV off. The work and the dipole are unchecked. About a fifth of the library was added after this comparison: most of its magnets, ordered alloys and semimetals, every crystal of over 24 atoms, and those with Pr, Nd or a noble gas.", "properties": {"valence offset": {"bar": "missed, with a mean error in a change of 0.92 eV, against a bar of 0.35 and 1.76 for predicting no change", "least_change_taken_as_resolved": "0.95 eV"}, "conduction offset": {"bar": "missed, with a mean error in a change of 0.70 eV, against a bar of 0.35 and 1.42 for predicting no change", "least_change_taken_as_resolved": "0.95 eV"}}}, "warnings": ["Under this face, InGaSb₂'s ordered cell has planes with unlike shares of In and Ga, where a random alloy's are alike. So its bare levels and the values belong to this ordering and ending, and needn't be the alloy's.", "InGaSb₂ is a small ordered cell, which stands for a crystal whose mixed atoms are usually disordered. Its gap and band edges may differ from a random one's by a few tenths of an eV.", "Nothing tests how far the two crystals would react in time, or whether this interface could be grown. Other faces, endings or oxygen contents can give very different values."], "caution": "Some of these results are doubtful; see the notes after them.", "substrate": {"formula": "AgCd2GaS4", "space_group": "Pmn2_1", "lattice_lengths_A": [8.135, 6.902, 6.609], "face": "(100)", "cells_in_the_ending": 1, "outer_planes_before_relaxing": "AgGaS₂, Cd₂S₂ at 2.0 Å", "on_the_relaxed_bare_face": "each element's outermost atom lies at a depth of 0.0 Å for S, 0.7 Å for Ag, 0.7 Å for Ga and 2.1 Å for Cd", "hse06_gap_eV": 2.23, "r2scan_rvv10_gap_without_spin_orbit_coupling_eV": 1.56, "spin_orbit_coupling_included": true, "bare_ionisation_energy_eV": 6.6, "bare_electron_affinity_eV": 4.37}, "film": {"formula": "InGaSb2", "space_group": "P-4m2", "lattice_lengths_A": [4.445, 4.445, 6.388], "face": "(100)", "cells_in_the_ending": 1, "outer_planes_before_relaxing": "GaSb, InSb at 2.2 Å", "on_the_relaxed_bare_face": "each element's outermost atom lies at a depth of 0.0 Å for Sb, 0.8 Å for Ga and 2.3 Å for In", "note": "The lattice lengths are the unstrained crystal's, and the bare levels the strained film's.", "hse06_gap_eV": 0.11, "r2scan_rvv10_gap_without_spin_orbit_coupling_eV": 0.06, "spin_orbit_coupling_included": true, "bare_ionisation_energy_eV": 4.67, "bare_electron_affinity_eV": 4.56}, "fit": "3 cells of InGaSb₂(100) on 2 of AgCd₂GaS₄(100), with [001] along [001], in 91.2 Å² and 156 atoms; the film is strained by +3.5% and +3.5% in the plane and −2.0% along its normal", "values": {"valence_offset_eV": 1.46, "conduction_offset_eV": -0.66, "work_of_separation_J_per_m2": 0.49, "shortest_distance_across_A": 2.38, "interface_dipole_eV": -0.47, "alignment": "straddling (type I), with the lower conduction edge in InGaSb₂ and the higher valence edge in InGaSb₂"}, "standard_errors": {"work_of_separation_J_per_m2": 0.01, "valence_offset_eV": 0.12, "conduction_offset_eV": 0.12, "interface_dipole_eV": 0.14, "shortest_distance_across_A": 0.03}, "definitions": {"valence_offset_eV": "The film's valence edge less the substrate's.", "conduction_offset_eV": "The film's conduction edge less the substrate's.", "work_of_separation_J_per_m2": "The energy to part the interface into two relaxed slabs, with the film still strained.", "shortest_distance_across_A": "The shortest distance between an atom of the substrate and one of the film.", "interface_dipole_eV": "How far joining raises the film's levels against the substrate's, from where a common vacuum level puts them.", "standard_errors": "Rough allowances for tied endings, a field in a slab, charge in r²SCAN's bands or a semimetal's gap on the k-mesh. They aren't statistical, and leave out the method's own error."}, "search": ["the learned potential PET-MAD, with D3's dispersion, relaxed 64 placings of 4 pairs of endings, and has a work of separation of 0.46 J/m² for this one", "AgCd₂GaS₄ ends, before relaxing and in one cell of its face, in AgGaS₂, Cd₂S₂ at 2.0 Å", "InGaSb₂ ends, before relaxing and in one cell of its face, in GaSb, InSb at 2.2 Å", "InGaSb₂'s indices are on its ordered cell's axes, and its (100) is the (110) face of its parent zincblende"], "other_endings": ["in the same DFT with AgCd₂GaS₄ ending in Cd₂S₂, AgGaS₂ at 2.2 Å, which ranks 0.02 J/m² behind: valence offset +1.69 eV, conduction offset −0.42 eV, dipole −0.20 eV and work of separation 0.47 J/m², with a bare ionisation energy of 6.56 eV for AgCd₂GaS₄ and Ga–S nearest across (its joined cell's furthest atom, of Cd, moved 1.13 Å)", "in the same DFT with InGaSb₂ ending in InSb, GaSb at 2.2 Å, which ranks 0.03 J/m² behind: valence offset +1.83 eV, conduction offset −0.28 eV, dipole −0.21 eV and work of separation 0.46 J/m², with a bare ionisation energy of 4.56 eV for InGaSb₂ and Sb–S nearest across (its joined cell's furthest atom, of Ag, moved 2.15 Å; less sure, for a rearranged joined cell and the start of a reaction or of mixing)", "another pair of endings ties with the first, in this ranking or in the potential's alone, so its values could have come first"], "bonding": "shortest distance across 2.38 Å (Ga–S, the film's atom first); contacts within 1.17 times their covalent radii and 0.7 Å of both atoms' shortest: Ga–S 2.2 per nm² at 2.38–2.45 Å, Sb–S 1.1 per nm² at 2.50 Å, Ga–Ag 2.2 per nm² at 2.53–2.71 Å, Sb–Ga 2.2 per nm² at 2.63–2.65 Å", "structure": {"cell_A": [[6.609, 0.0, 0.0], [0.0, 13.805, 0.0], [0.0, 0.0, 57.6]], "symbols": "S Cd Cd S Ag Ga S S S Cd Cd S Ag Ga S S S Cd Cd S Ag Ga S S S Cd Cd S Ag Ga S S S Cd Cd S Ag Ga S S S Cd Cd S Ag Ga S S S Cd Cd S Ag Ga S S S Cd Cd S Ag Ga S S S Cd Cd S Ag Ga S S S Cd Cd S Ag Ga S S S Cd Cd S Ag Ga S S S Cd Cd S Ag Ga S S In Sb Ga Sb In Sb Ga Sb In Sb Ga Sb In Sb Ga Sb In Sb Ga Sb In Sb Ga Sb In Sb Ga Sb In Sb Ga Sb In Sb Ga Sb In Sb Ga Sb In Sb Ga Sb In Sb Ga Sb In Sb Ga Sb In Sb Ga Sb In Sb Ga Sb", "substrate_atoms": 96, "positions_from_the_learned_potential_A": [[2.68, 4.9, 6.58], [3.54, 2.83, 7.51], [0.46, 4.5, 7.44], [5.94, 2.27, 7.14], [3.23, 5.63, 8.93], [0.04, 1.25, 9.02], [5.84, 6.01, 9.03], [2.34, 1.21, 9.02], [5.89, 2.26, 10.94], [0.03, 4.69, 11.04], [3.35, 2.22, 11.1], [2.58, 4.65, 11.2], [0.01, 1.11, 13.1], [3.32, 5.69, 13.1], [2.54, 0.93, 13.1], [5.59, 5.68, 13.1], [2.57, 4.67, 14.99], [3.33, 2.24, 15.11], [0.03, 4.66, 15.15], [5.87, 2.24, 15.27], [3.31, 5.79, 17.16], [0.01, 1.21, 17.16], [5.85, 5.97, 17.16], [2.29, 1.23, 17.16], [5.87, 2.24, 19.06], [0.03, 4.66, 19.18], [3.33, 2.24, 19.22], [2.57, 4.67, 19.34], [0.01, 1.11, 21.23], [3.32, 5.69, 21.23], [2.54, 0.93, 21.23], [5.59, 5.68, 21.23], [2.57, 4.67, 23.13], [3.33, 2.24, 23.24], [0.03, 4.66, 23.29], [5.87, 2.24, 23.4], [3.4, 5.94, 25.14], [0.04, 1.22, 25.28], [5.92, 5.95, 25.36], [2.3, 1.17, 25.26], [5.9, 2.33, 27.14], [0.19, 4.73, 27.42], [3.35, 2.22, 27.28], [2.72, 4.67, 27.29], [0.2, 0.96, 29.01], [3.26, 5.27, 29.45], [2.65, 0.99, 29.34], [5.6, 5.64, 29.52], [2.68, 11.8, 6.58], [3.54, 9.73, 7.51], [0.46, 11.41, 7.44], [5.94, 9.18, 7.14], [3.23, 12.54, 8.93], [0.04, 8.15, 9.02], [5.84, 12.91, 9.03], [2.34, 8.11, 9.02], [5.89, 9.16, 10.94], [0.03, 11.6, 11.04], [3.35, 9.12, 11.1], [2.58, 11.56, 11.2], [0.01, 8.01, 13.1], [3.32, 12.59, 13.1], [2.54, 7.83, 13.1], [5.59, 12.58, 13.1], [2.57, 11.57, 14.99], [3.33, 9.15, 15.11], [0.03, 11.56, 15.15], [5.87, 9.14, 15.27], [3.31, 12.69, 17.16], [0.01, 8.12, 17.16], [5.85, 12.88, 17.16], [2.29, 8.13, 17.16], [5.87, 9.14, 19.06], [0.03, 11.56, 19.18], [3.33, 9.15, 19.22], [2.57, 11.57, 19.34], [0.01, 8.01, 21.23], [3.32, 12.59, 21.23], [2.54, 7.83, 21.23], [5.59, 12.58, 21.23], [2.57, 11.57, 23.13], [3.33, 9.15, 23.24], [0.03, 11.56, 23.29], [5.87, 9.14, 23.4], [3.36, 12.66, 25.26], [0.0, 8.11, 25.29], [5.89, 12.87, 25.35], [2.28, 8.2, 25.34], [5.79, 9.2, 27.13], [0.06, 11.57, 27.37], [3.26, 9.05, 27.51], [2.59, 11.49, 27.41], [6.09, 8.11, 29.36], [3.18, 12.63, 29.29], [2.44, 7.47, 29.36], [5.51, 12.6, 29.48], [4.07, 3.06, 50.27], [5.5, 5.36, 51.02], [0.28, 5.36, 48.73], [1.76, 3.06, 48.69], [3.63, 3.06, 46.52], [5.34, 5.37, 46.52], [0.32, 5.36, 44.34], [1.82, 3.06, 44.34], [3.63, 3.06, 42.16], [5.34, 5.37, 42.16], [0.32, 5.36, 39.99], [1.82, 3.06, 39.99], [3.63, 3.06, 37.81], [5.34, 5.37, 37.81], [0.37, 5.33, 35.7], [1.85, 3.03, 35.57], [3.49, 3.22, 33.24], [5.31, 5.35, 33.63], [0.3, 5.51, 31.57], [1.92, 3.57, 30.95], [4.07, 7.66, 50.27], [5.5, 9.96, 51.02], [0.28, 9.96, 48.73], [1.76, 7.66, 48.69], [3.63, 7.66, 46.52], [5.34, 9.97, 46.52], [0.32, 9.97, 44.34], [1.82, 7.67, 44.34], [3.63, 7.66, 42.16], [5.34, 9.97, 42.16], [0.32, 9.97, 39.99], [1.82, 7.67, 39.99], [3.63, 7.66, 37.81], [5.34, 9.97, 37.81], [0.37, 9.97, 35.7], [1.81, 7.66, 35.63], [3.78, 7.71, 33.56], [5.4, 10.02, 33.56], [6.51, 9.89, 31.09], [1.65, 7.83, 31.69], [4.07, 12.26, 50.27], [5.5, 0.75, 51.02], [0.28, 0.76, 48.73], [1.76, 12.26, 48.69], [3.63, 12.27, 46.52], [5.34, 0.76, 46.52], [0.32, 0.76, 44.34], [1.82, 12.27, 44.34], [3.63, 12.27, 42.16], [5.34, 0.76, 42.16], [0.32, 0.76, 39.99], [1.82, 12.27, 39.99], [3.63, 12.27, 37.81], [5.34, 0.76, 37.81], [0.26, 0.78, 35.57], [1.77, 12.3, 35.68], [3.67, 12.26, 33.61], [5.26, 0.82, 33.33], [0.06, 13.44, 31.39], [1.98, 11.67, 31.43]], "relaxed_positions_A": [[2.68, 4.9, 6.58], [3.54, 2.83, 7.51], [0.46, 4.5, 7.44], [5.94, 2.27, 7.14], [3.23, 5.63, 8.93], [0.04, 1.25, 9.02], [5.84, 6.01, 9.03], [2.34, 1.21, 9.02], [5.89, 2.26, 10.94], [0.03, 4.69, 11.04], [3.35, 2.22, 11.1], [2.58, 4.65, 11.2], [0.01, 1.11, 13.1], [3.32, 5.69, 13.1], [2.54, 0.93, 13.1], [5.59, 5.68, 13.1], [2.57, 4.67, 14.99], [3.33, 2.24, 15.11], [0.03, 4.66, 15.15], [5.87, 2.24, 15.27], [3.31, 5.79, 17.16], [0.01, 1.21, 17.16], [5.85, 5.97, 17.16], [2.29, 1.23, 17.16], [5.87, 2.24, 19.06], [0.03, 4.66, 19.18], [3.33, 2.24, 19.22], [2.57, 4.67, 19.34], [0.01, 1.11, 21.23], [3.32, 5.69, 21.23], [2.54, 0.93, 21.23], [5.59, 5.68, 21.23], [2.57, 4.67, 23.13], [3.33, 2.24, 23.24], [0.03, 4.66, 23.29], [5.87, 2.24, 23.4], [3.4, 5.91, 25.19], [0.04, 1.23, 25.28], [5.93, 5.95, 25.38], [2.31, 1.17, 25.25], [5.9, 2.33, 27.14], [0.19, 4.74, 27.47], [3.35, 2.21, 27.29], [2.72, 4.66, 27.31], [0.22, 0.96, 29.01], [3.29, 5.28, 29.46], [2.65, 0.97, 29.33], [5.61, 5.64, 29.57], [2.68, 11.8, 6.58], [3.54, 9.73, 7.51], [0.46, 11.41, 7.44], [5.94, 9.18, 7.14], [3.23, 12.54, 8.93], [0.04, 8.15, 9.02], [5.84, 12.91, 9.03], [2.34, 8.11, 9.02], [5.89, 9.16, 10.94], [0.03, 11.6, 11.04], [3.35, 9.12, 11.1], [2.58, 11.56, 11.2], [0.01, 8.01, 13.1], [3.32, 12.59, 13.1], [2.54, 7.83, 13.1], [5.59, 12.58, 13.1], [2.57, 11.57, 14.99], [3.33, 9.15, 15.11], [0.03, 11.56, 15.15], [5.87, 9.14, 15.27], [3.31, 12.69, 17.16], [0.01, 8.12, 17.16], [5.85, 12.88, 17.16], [2.29, 8.13, 17.16], [5.87, 9.14, 19.06], [0.03, 11.56, 19.18], [3.33, 9.15, 19.22], [2.57, 11.57, 19.34], [0.01, 8.01, 21.23], [3.32, 12.59, 21.23], [2.54, 7.83, 21.23], [5.59, 12.58, 21.23], [2.57, 11.57, 23.13], [3.33, 9.15, 23.24], [0.03, 11.56, 23.29], [5.87, 9.14, 23.4], [3.37, 12.65, 25.29], [0.02, 8.1, 25.28], [5.89, 12.88, 25.35], [2.29, 8.19, 25.34], [5.76, 9.25, 27.06], [0.06, 11.6, 27.41], [3.24, 9.03, 27.55], [2.59, 11.47, 27.41], [5.97, 8.12, 29.27], [3.18, 12.61, 29.29], [2.38, 7.45, 29.37], [5.51, 12.63, 29.5], [4.08, 3.05, 50.3], [5.5, 5.35, 51.04], [0.28, 5.35, 48.76], [1.76, 3.05, 48.72], [3.63, 3.05, 46.54], [5.35, 5.36, 46.54], [0.32, 5.36, 44.36], [1.82, 3.06, 44.36], [3.63, 3.05, 42.19], [5.35, 5.36, 42.18], [0.32, 5.36, 40.01], [1.82, 3.06, 40.01], [3.63, 3.05, 37.83], [5.35, 5.36, 37.83], [0.39, 5.32, 35.72], [1.86, 3.01, 35.59], [3.5, 3.17, 33.24], [5.32, 5.31, 33.67], [0.32, 5.54, 31.63], [1.9, 3.6, 30.96], [4.08, 7.65, 50.3], [5.5, 9.95, 51.04], [0.28, 9.96, 48.76], [1.76, 7.65, 48.72], [3.63, 7.66, 46.54], [5.35, 9.96, 46.54], [0.32, 9.96, 44.36], [1.82, 7.66, 44.36], [3.63, 7.66, 42.19], [5.35, 9.96, 42.18], [0.32, 9.96, 40.01], [1.82, 7.66, 40.01], [3.63, 7.66, 37.83], [5.35, 9.96, 37.83], [0.36, 9.96, 35.7], [1.83, 7.66, 35.64], [3.8, 7.67, 33.56], [5.42, 9.98, 33.56], [6.49, 9.83, 31.05], [1.67, 7.85, 31.74], [4.08, 12.25, 50.3], [5.5, 0.75, 51.04], [0.28, 0.75, 48.76], [1.76, 12.26, 48.72], [3.63, 12.26, 46.54], [5.35, 0.76, 46.54], [0.32, 0.76, 44.36], [1.82, 12.26, 44.36], [3.63, 12.26, 42.19], [5.35, 0.76, 42.18], [0.32, 0.76, 40.01], [1.82, 12.26, 40.01], [3.63, 12.26, 37.83], [5.35, 0.76, 37.83], [0.27, 0.77, 35.59], [1.78, 12.29, 35.68], [3.65, 12.19, 33.58], [5.25, 0.77, 33.36], [0.07, 13.48, 31.39], [1.94, 11.66, 31.39]], "largest_force_eV_per_A": 0.02}, "notes_on_the_results": {"warnings": ["r²SCAN inverts InGaSb₂'s bands, at least with spin–orbit coupling, so its shifts are those of its p and s levels at Γ, which were told apart once beforehand. Its edges are less sure for that."]}, "run_times": ["structure search with the learned potential PET-MAD and D3 (156 atoms): 346 s on 16 vCPUs (AMD EPYC).", "r²SCAN+rVV10 potentials and edges of a bulk crystal in our DFT code, 2 runs (4 to 16 atoms): 4 to 10 s each on 16 vCPUs (AMD EPYC).", "HSE06 band edges of a bulk crystal in our DFT code, 2 runs (4 to 16 atoms): 6 to 14 s each on 16 vCPUs (AMD EPYC).", "r²SCAN+rVV10 relaxation of a slab in our DFT code, 7 runs (60 to 156 atoms): 114 to 1,896 s each on 16 vCPUs (Intel Xeon).", "r²SCAN+rVV10 single point of a slab in our DFT code, 7 runs (60 to 156 atoms): 69 to 569 s each on 16 vCPUs (Intel Xeon)."]}